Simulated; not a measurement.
{"material": "amorphous Si₇₇Y₁₃Mg₅Ta₅ oxynitride with 17% N", "family": "silicate, aluminate and oxynitride glasses", "design": {"Al": 0, "Mg": 5, "Sr": 0, "La": 0, "Y": 13, "Sc": 0, "Ta": 5, "Ti": 0, "nitrogen": 17}, "nominal_atomic_percent": {"Si": 27.89, "Y": 4.71, "Mg": 1.81, "Ta": 1.81, "O": 52.93, "N": 10.84}, "method": "One small cell of this glass, which a learned potential quenched from the melt. r²SCAN in the DFT code relaxed the atoms without spin, in a cell whose volume the potential had set, and HSE06 was run on the result. A gap lies between a cell's highest filled and lowest empty levels at Γ, so tail and defect states count. The formation energy is from the elements' crystals and O₂ and N₂ molecules, with no correction. The quench is many orders of magnitude faster than any real melt's, and the glass has no hydrogen or pores, so a deposited film may be denser or lighter. This composition may crystallise, unmix or lose nitrogen when it is really melted.", "check_against_measurements": "None of these values has been checked against measurements.", "atoms_in_the_cell": {"Mg": 1, "N": 8, "O": 42, "Si": 21, "Ta": 2, "Y": 4}, "shows_crystalline_order": false, "formation_energy_ev_per_atom": -2.691, "r2scan_gap_ev": 3.444, "hse06_gap_ev": 4.472, "relaxation": {"converged": true, "steps": 7, "energy_change_ev": -0.117, "largest_force_left_ev_per_angstrom": 0.061}, "structure_from_the_learned_potential": {"cubic_cell_side_angstrom": 10.253, "positions_angstrom": {"Mg": [[4.08, 5.723, 1.854]], "N": [[1.532, 8.505, 3.424], [6.918, 3.754, 0.52], [3.183, 8.092, 8.502], [3.79, 3.131, 8.917], [5.692, 4.793, 2.826], [2.854, 7.85, 1.198], [4.231, 2.882, 1.55], [1.681, 8.377, 6.422]], "O": [[1.627, 3.46, 2.392], [6.057, 10.24, 7.207], [8.769, 0.596, 3.066], [3.47, 3.271, 4.259], [1.055, 10.129, 0.968], [4.374, 9.758, 2.397], [8.176, 7.039, 6.558], [9.15, 4.696, 5.612], [8.5, 1.65, 5.538], [7.615, 6.41, 4.167], [0.721, 7.068, 8.849], [6.802, 5.2, 7.893], [1.498, 1.734, 8.353], [7.766, 6.094, 1.634], [5.316, 1.337, 4.938], [8.036, 1.187, 0.437], [5.66, 1.496, 9.981], [4.58, 9.11, 5.361], [0.002, 6.882, 4.884], [0.637, 2.149, 0.304], [7.647, 2.326, 8.392], [9.073, 5.506, 9.792], [2.229, 4.085, 6.986], [6.638, 2.033, 2.521], [5.461, 7.212, 7.272], [4.274, 6.067, 10.057], [3.4, 6.194, 5.915], [5.656, 7.382, 2.519], [5.313, 3.621, 6.217], [0.37, 6.851, 1.323], [6.896, 9.637, 1.672], [7.426, 7.802, 8.897], [9.797, 9.536, 5.083], [1.232, 4.773, 0.084], [3.048, 0.874, 0.046], [9.43, 3.964, 1.569], [7.15, 9.745, 4.805], [3.312, 1.834, 6.493], [5.134, 8.598, 0.156], [0.932, 9.721, 8.852], [2.395, 5.915, 3.024], [2.529, 1.168, 3.11]], "Si": [[3.01, 2.668, 2.772], [8.259, 4.826, 0.781], [5.811, 10.181, 5.627], [7.608, 0.836, 1.997], [6.706, 6.118, 2.86], [5.501, 8.824, 1.775], [1.489, 8.383, 8.178], [2.629, 2.685, 7.746], [1.686, 7.169, 2.266], [4.114, 2.134, 10.197], [8.587, 0.306, 4.69], [8.771, 6.224, 5.295], [5.894, 3.396, 1.949], [3.792, 7.621, 10.037], [0.674, 3.547, 1.052], [4.371, 2.529, 5.485], [7.131, 2.334, 9.878], [7.037, 6.806, 7.711], [1.371, 0.833, 9.783], [0.706, 8.422, 4.981], [0.307, 6.12, 10.093]], "Ta": [[2.42, 9.763, 2.16], [3.727, 7.899, 6.543]], "Y": [[1.766, 5.002, 5.056], [4.541, 5.003, 7.934], [7.6, 3.34, 6.507], [6.742, 9.748, 9.134]]}}, "structure_relaxed_by_dft": {"cubic_cell_side_angstrom": 10.253, "positions_angstrom": {"Mg": [[4.084, 5.711, 1.858]], "N": [[1.517, 8.479, 3.448], [6.918, 3.776, 0.513], [3.181, 8.101, 8.514], [3.761, 3.141, 8.892], [5.71, 4.809, 2.839], [2.86, 7.868, 1.217], [4.238, 2.927, 1.53], [1.685, 8.411, 6.45]], "O": [[1.641, 3.454, 2.358], [6.04, 10.197, 7.2], [8.762, 0.591, 3.062], [3.462, 3.27, 4.258], [1.105, 10.144, 1.004], [4.396, 9.758, 2.427], [8.16, 7.057, 6.559], [9.18, 4.717, 5.618], [8.457, 1.639, 5.516], [7.637, 6.411, 4.171], [0.728, 7.061, 8.852], [6.788, 5.202, 7.851], [1.495, 1.71, 8.344], [7.788, 6.087, 1.641], [5.315, 1.317, 4.943], [8.048, 1.219, 0.444], [5.657, 1.522, 9.978], [4.588, 9.067, 5.34], [0.019, 6.894, 4.932], [0.626, 2.126, 0.297], [7.65, 2.325, 8.4], [9.065, 5.514, 9.773], [2.179, 4.045, 6.953], [6.635, 2.047, 2.516], [5.443, 7.23, 7.278], [4.264, 6.073, 10.061], [3.393, 6.186, 5.957], [5.691, 7.395, 2.518], [5.309, 3.608, 6.201], [0.381, 6.82, 1.325], [6.892, 9.656, 1.644], [7.417, 7.8, 8.885], [9.792, 9.549, 5.095], [1.219, 4.75, 0.053], [3.064, 0.89, 0.047], [9.433, 3.955, 1.541], [7.145, 9.712, 4.801], [3.313, 1.813, 6.488], [5.133, 8.603, 0.156], [0.922, 9.708, 8.912], [2.379, 5.902, 3.033], [2.57, 1.177, 3.068]], "Si": [[3.027, 2.685, 2.758], [8.268, 4.831, 0.768], [5.804, 10.156, 5.613], [7.6, 0.847, 1.992], [6.732, 6.133, 2.864], [5.502, 8.835, 1.776], [1.492, 8.388, 8.206], [2.609, 2.661, 7.727], [1.69, 7.153, 2.259], [4.113, 2.156, 10.179], [8.564, 0.298, 4.678], [8.776, 6.241, 5.314], [5.899, 3.418, 1.945], [3.79, 7.625, 10.051], [0.672, 3.531, 1.026], [4.368, 2.507, 5.488], [7.126, 2.348, 9.877], [7.023, 6.803, 7.703], [1.398, 0.833, 9.792], [0.707, 8.441, 5.008], [0.308, 6.106, 10.088]], "Ta": [[2.426, 9.745, 2.208], [3.728, 7.913, 6.559]], "Y": [[1.727, 5.016, 5.103], [4.518, 5.007, 7.901], [7.602, 3.338, 6.509], [6.754, 9.74, 9.123]]}}, "run_times": ["a learned potential's quench at 7 K/ps in LAMMPS, 4 melts to a run, 4 runs (401 to 403 atoms): 3,247 to 3,753 s each on 4 vCPUs (AMD EPYC, Intel Xeon).", "a learned potential's quench of 6 small cells in LAMMPS (82 atoms): 224 s on 4 vCPUs (AMD EPYC).", "r²SCAN relaxation, 6 runs (78 to 82 atoms): 40 to 161 s each on 16 vCPUs (Intel Xeon).", "r²SCAN single point, 6 runs (78 to 82 atoms): 8 to 17 s each on 16 vCPUs (Intel Xeon).", "HSE06 single point, 6 runs (78 to 82 atoms): 21 to 38 s each on 16 vCPUs (Intel Xeon)."]}